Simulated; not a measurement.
{"formula": "Ni5GeSb", "space_group": "P4/mmm", "property": "Bader charges", "method": {"name": "r²SCAN, with Bader's analysis of the density", "program": "our DFT code", "known_error": "In our tests on over 100 crystals, our DFT code's and VASP's mean charges of an element differed by 0.01 e in the median, and by about 0.3 e at most, in perchlorates, where our DFT code's match a calculation with all the electrons."}, "notes": ["A Bader charge is not an oxidation state: in a salt it's usually smaller, and in an alloy it also counts how the atoms share the space.", "Our own script averages the atoms' charges, and gives any maximum of the density on a bond between two like atoms of a non-metal or metalloid to those atoms.", "Electrons between the atoms, as in an electride, count as an atom's unless the density has a maximum there.", "The values leave out spin–orbit coupling."], "structure": {"cell": {"a": 3.612, "c": 6.943}, "sites": [["Ni", "1a", 0, 0, 0], ["Ni", "4i", 0, 0.5, 0.2419], ["Ge", "1c", 0.5, 0.5, 0], ["Sb", "1b", 0, 0, 0.5]], "relaxed_in": "r²SCAN", "starting_structure": "a guess, made by putting other elements into a known structure and scaling its cell"}, "values": {"mean_charges_e": {"Ni": -0.08, "Ge": 0.18, "Sb": 0.22}, "mean_basin_volumes_Å3": {"Ni": 11.6, "Ge": 12.5, "Sb": 20.0}}, "ground_state": {"method": "r²SCAN", "program": "our DFT code", "energy_above_hull_meV_per_atom": 59, "magnetic_order": "none"}, "run_times": {"this_property": ["Our DFT code, r²SCAN single point with Bader charges (7 atoms, 968 k-points): 20 s on 4 vCPUs (AMD EPYC)."]}}